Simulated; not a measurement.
{"reaction": "RuCl2(CO)3 + SiCl3 → RuCl(CO)3 + SiCl4", "what": "Abstraction in the gas: SiCl3 takes Cl from Ru.", "about": "One reaction of two uncharged molecules in the gas. The first is a precursor for atomic layer or chemical vapour deposition, a fragment of one or the product of its earlier exchanges, and the other a co-reactant, etchant, by-product or radical that it may meet. Such reactions run where doses overlap, and are only analogues of those on a surface. The reaction was listed by rule, so the same pair may react faster in another way, and its molecules may never have been made. Each is taken as a monomer, though some, such as BH3 and many of Al's, dimerise. Formulas show which atoms are joined, and no multiple bonds.", "method": {"program": "PySCF 2.15.1, in Gaussian basis sets with density fitting. Elements beyond Kr have scalar-relativistic core potentials, and lighter ones no relativity.", "search": "The learned potential OrbMol-v2 searched each molecule's shapes, conformers and spins. It sought the path from random guesses with the bonds half made, and by drawing the free molecules together, and followed each saddle down on both sides. Isomers of one complex are taken to interconvert freely.", "structures": "The lowest few forms of each molecule and the lowest path's saddles were relaxed in ωB97X-D3(BJ), in def2-TZVP with def2-SVP on C and H. So were that path's intermediates, and the reactants' complex and the deepest one where the potential binds them by over 34 kJ/mol, in one whole spin. That functional also gave the harmonic vibrations (by finite differences), the dipoles, the Mayer bond orders and the Hirshfeld charges, whose free atoms are spherical, spin-restricted Hartree–Fock ones.", "energies": "Single points on those structures in def2-TZVPD, with no counterpoise correction. ωB97M-V is the main method, and each molecule has the spin that is lowest in it. Open shells are unrestricted, and so is a singlet saddle, pair's complex or molecule with a partly filled d shell, where ωB97X-D3(BJ) finds that lower. Those states were tested for stability only in that functional, from which the others start. The d⁰ molecules of Cr, Ru and Os were tested too, unless a doubt says otherwise, but are taken as open shells only where all four functionals prefer that by 8 kJ/mol or more, since exact exchange favours it. Other singlet molecules are restricted and untested. r²SCAN has no exact exchange, and usually puts barriers too low. Spin–orbit coupling is left out, but for the levels of free O, OH and halogen atoms, which are from separate first-order PBE0 runs in our DFT code.", "CCSD(T)": "On restricted Hartree–Fock orbitals with a frozen core, in def2-TZVPP, plus MP2's change on going to def2-QZVPP. It isn't extrapolated to a complete basis. Transition metals' outer s and p shells, and the d shells of Ga to Br and In to I, are correlated in these valence bases with no counterpoise correction, which overbinds their saddles and complexes (by up to 26 kJ/mol, or 39%, in a few tests in MP2).", "thermal_terms": "Ideal gases at 1 bar, of rigid rotors with unscaled harmonic vibrations, each in one conformer. The entropy of modes under about 100 cm⁻¹ is damped by Grimme's formula. All the methods share these terms.", "rates": "Transition-state theory from the free reactants over each saddle, with Eckart's tunnelling. That is in series with their meeting, as hard spheres 5 Å across, and with the products' parting, by detailed balance with such a meeting (or for a single product, with its falling apart at kT/h). They're forward rates, in the limit of high pressure, with any complex in a steady state. An error of 10 kJ/mol changes one eightfold at 300 °C. The shared entropies' error can be tenfold too, and isn't in the spread."}, "known_errors": ["Against measurements on small molecules, ωB97M-V missed three of our five marks. Its reaction enthalpies are off by 7 kJ/mol on average (8%) in 27 cases with no transition metal, which passed, and by 20 (24%) in 14 with one, which missed. Its 16 rates of abstraction are off threefold on average, which passed. Its 12 other rates are off twentyfold, and their changes between like cases by 106%, which missed. The worst are its only two of transition metals: Ti(NMe2)4 with NH3 is ten million times too slow, for no known reason, and Fe(CO)4 with H2, which changes spin, 20,000 times too fast. Its 20 activation energies are off by 7 kJ/mol (42%), which missed. In that order CCSD(T), which lacks that Ti case, is off by 6%, 16%, elevenfold, eightfold and 21%. Four more cases have no calculated rate. Nearly all the rates are of silanes and germanes, and none is of Mo, W, Ru, Rh or Ir, nor of an exchange between centres, a silylation, an addition to an oxo or a transfer of O.", "In 47 random cases with a rate, most of them small, a separate search from other random starts gave one over ten times higher in 1 (2%), by 300,000 times, and over ten times lower in 2.", "DFT refines only the potential's lowest saddle for a stage, unless that fails. "], "molecules": {"RuCl2(CO)3": {"spin": "singlet", "reacting_bonds": ["Ru–Cl 2.31 Å, order 0.95"], "charges_e": ["Ru +0.39"], "dipole_D": 5.61, "symmetry_number": 1}, "SiCl3": {"spin": "doublet", "dipole_D": 0.59, "symmetry_number": 3}, "RuCl(CO)3": {"spin": "doublet", "charges_e": ["Ru +0.29"], "dipole_D": 3.33, "symmetry_number": 2}, "SiCl4": {"spin": "singlet", "reacting_bonds": ["Si–Cl 2.02 Å, order 1.25"], "charges_e": ["Si +0.34"], "dipole_D": 0.01, "symmetry_number": 12}}, "reaction_enthalpy_at_298_K_kJ_mol": {"ωB97M-V": -179.9, "PW6B95-D3(BJ)": -161.2, "PBE0-D3(BJ)": -152.4, "r²SCAN-D4": -129.8, "CCSD(T)": -163.6, "range": "50.1 kJ/mol, 32% of their mean size", "signs": "agree"}, "of_which_zero_point_kJ_mol": -0.6, "reaction_entropy_at_298_K_J_mol_K": -15.0, "ωB97M-V_reaction_free_energy_at_1_bar_kJ_mol": {"100 °C": -174.3, "200 °C": -172.9, "300 °C": -171.5, "400 °C": -170.0}, "paths": [{"whole_spin": "doublet", "tries": 88, "path": "The lowest found. A lower one may exist.", "stages": [{"no_saddle_in_DFT": "On the potential the free reactants can fall together into the products' complex with no barrier. ωB97X-D3(BJ) single points at 17 places on that approach, from +6 to -212 kJ/mol over those molecules in their lowest spins, rise by 4 kJ/mol, so there may be a barrier of up to about that, but a search from their top found no saddle of this reaction."}], "lowest_complexes_found": [{"what": "the products' complex", "enthalpy_over_the_free_reactants_at_298_K_kJ_mol": {"ωB97M-V": -206.5, "PW6B95-D3(BJ)": -187.9, "PBE0-D3(BJ)": -179.3, "r²SCAN-D4": -157.6, "range": "48.9 kJ/mol, 27% of their mean size", "signs": "agree"}, "entropy_at_298_K_J_mol_K": -171.5, "parting": ["Ru–Cl 2.75 Å, order 0.26"], "forming": ["Si–Cl 2.03 Å, order 1.15"], "charge_on_the_first_reactants_atoms_e": -0.14, "spin_on_them": 0.99}, {"what": "the reactants' complex", "enthalpy_over_the_free_reactants_at_298_K_kJ_mol": {"ωB97M-V": -156.7, "PW6B95-D3(BJ)": -137.5, "PBE0-D3(BJ)": -134.1, "r²SCAN-D4": -122.7, "range": "34.0 kJ/mol, 25% of their mean size", "signs": "agree"}, "entropy_at_298_K_J_mol_K": -179.0, "parting": ["Ru–Cl 2.29 Å, order 1.09"], "forming": ["Si–Cl 3.42 Å, order 0.00"], "other_bonds_between_the_two": ["Ru–Si 2.39 Å, order 0.88"], "charge_on_the_first_reactants_atoms_e": 0.12, "spin_on_them": 0.92}]}], "rates": {"no_saddle": "The methods enter only by the reaction's free energy, so their agreement says nothing of the rate's error.", "°C": [100, 200, 300, 400], "log10_rate_constant_cm3_per_molecule_and_s": {"hard spheres": [-9.6, -9.6, -9.5, -9.5]}, "ωB97M-V_log10_chance_per_collision": [0.0, 0.0, 0.0, 0.0], "ωB97M-V_limited_at_300_°C_by": "the reactants' meeting, so this is only a ceiling, and the need to line up can make the real rate far lower"}, "doubts": ["Some of these results are doubtful; see the notes after them."], "notes_on_the_results": {"doubts": ["A stage of the doublet path has no saddle in DFT, and its rate takes that stage to be no bottleneck."]}, "run_times": ["search over shapes, conformers and spins, with the learned potential OrbMol-v2, 4 runs (4 to 9 atoms): 10 to 33 s each on 4 vCPUs (AMD EPYC, Intel Xeon).", "ωB97X-D3(BJ) relaxations and vibrations, and single points in four functionals, in PySCF, 2 runs (5 to 9 atoms): 105 to 884 s each on 8 vCPUs (AMD EPYC).", "ωB97X-D3(BJ) relaxations and vibrations, and single points in four functionals, in PySCF (4 atoms): 217 s on 4 vCPUs (AMD EPYC).", "ωB97X-D3(BJ) relaxations and vibrations, and single points in four functionals, in PySCF (8 atoms): 3,741 s on 16 vCPUs (AMD EPYC).", "search for a reaction's path, with the learned potential OrbMol-v2 (13 atoms): 293 s on 16 vCPUs (AMD EPYC).", "ωB97X-D3(BJ) single points along a path, and a saddle search from its top, in PySCF (13 atoms): 14,371 s on 16 vCPUs (AMD EPYC).", "ωB97X-D3(BJ) relaxation of a complex, its vibrations, and single points in four functionals, in PySCF, 2 runs (13 atoms): 3,179 to 3,688 s each on 16 vCPUs (AMD EPYC).", "CCSD(T) in a triple-zeta basis, and MP2 in that and a quadruple-zeta one, in PySCF (9 atoms): 2,289 s on 16 vCPUs (AMD EPYC).", "CCSD(T) in a triple-zeta basis, and MP2 in that and a quadruple-zeta one, in PySCF, 2 runs (4 to 5 atoms): 164 to 302 s each on 8 vCPUs (AMD EPYC).", "CCSD(T) in a triple-zeta basis, and MP2 in that and a quadruple-zeta one, in PySCF (8 atoms): 5,815 s on 32 vCPUs (AMD EPYC)."]}